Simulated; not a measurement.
{"formula": "FrPaCl6", "space_group": "R-3m", "property": "effective masses", "method": {"name": "r²SCAN+rVV10 without spin–orbit coupling or phonons, as the bare bands' conductivity masses, averaged over each edge's carriers at 300 K", "program": "The DFT code and BoltzTraP2 26.3.1"}, "notes": ["A carrier's mass is the harmonic mean over directions.", "The distance to the next band is the least at one k-point, among the states within 0.1 eV of the edge.", "A density-of-states mass gives the effective density of states at 300 K, and can lie under the conductivity mass where a band isn't parabolic.", "Spin–orbit coupling splits a degenerate valence top, and can make the holes' density-of-states mass lighter.", "Values are capped at 50 mₑ. A heavier mass is only rough, and the interpolation's noise can make it far too light.", "In reality an actinide's 5f bands are much changed by spin–orbit coupling and by correlation, which are left out, so the figures for any edge that is made of them are only a rough guide.", "Coordinates of k are in the reciprocal axes of the conventional cell.", "The remaining notes are on the crystal's structure and ground state.", "Nearly all the compounds of Fr from which the hull is built are copies of like elements' compounds, so a missing competing phase is likelier than usual.", "Few compounds of Pa have been made, so a missing competing phase is likelier than usual.", "Where empty 5f levels set the gap, that in r²SCAN+rVV10 can be far narrower than a hybrid functional's, and we haven't tested it against measurement.", "With spin–orbit coupling a gap in r²SCAN+rVV10 is usually too narrow, so it needn't be nearer the real one than the gap without."], "caution": "Some of these results are doubtful; see the notes after them.", "structure": {"cell": {"a": 7.066, "c": 19.348}, "sites": [["Fr", "3a", 0, 0, 0], ["Pa", "3b", 0, 0, 0.5], ["Cl", "18h", 0.1693, 0.8307, 0.4235]], "relaxed_in": "r²SCAN+rVV10", "starting_structure": "a guess, made by putting other elements into another crystal's structure, with its cell estimated from like compounds, by learned potentials and a fit to DFT's volumes"}, "values": {"electron_mass_mₑ": "over 50", "electron_masses_by_direction_mₑ": {"in the ab plane": "over 50", "along c": "over 50"}, "electron_density_of_states_mass_mₑ": 32, "effective_density_of_conduction_states_at_300_K_per_cm3": 4.6e+21, "conduction_bottom_at": "zone-boundary point k = (0, 0, 1.5)", "distance_to_the_next_conduction_band_eV": 0.27, "hole_mass_mₑ": 2.9, "hole_masses_by_direction_mₑ": {"in the ab plane": 3.0, "along c": 2.7}, "hole_density_of_states_mass_mₑ": 6.7, "effective_density_of_valence_states_at_300_K_per_cm3": 4.4e+20, "valence_top_at": "zone-boundary point k = (0, 0, 1.5)", "distance_to_the_next_valence_band_eV": 0.0}, "ground_state": {"method": "r²SCAN+rVV10", "program": "dft", "energy_above_hull_meV_per_atom": 0, "magnetic_order": "none"}, "notes_on_the_results": {"notes": ["Electrons, whose edge lies at the zone-boundary point k = (0, 0, 1.5): 960 mₑ in the ab plane and 1800 along c, with a harmonic mean of 1100. Their density-of-states mass, with all bands and valleys, is 32.2 mₑ. At the edge's own wavevector, the next band lies 0.31 eV higher. Among the states within 0.1 eV of the edge, that vertical distance falls to about 0.27 eV.", "Two bands meet at the valence top, to within 5 meV."], "on_the_method": {"known_error": "We have no test on bands as narrow as its electrons', whose masses depend strongly on the functional, and whose real carriers often hop as small polarons."}}, "run_times": {"this_property": ["r²SCAN+rVV10 single point with band energies (8 atoms, 50 k-points, bands at 32 k-points): 46 s on 4 vCPUs (Intel Xeon).", "r²SCAN+rVV10 single point with band energies, 4 runs (8 atoms, 50 k-points): from 11 s (bands at 183 k-points) to 20 s (bands at 320 k-points) on 16 vCPUs, summing to 64 s.", "BoltzTraP2, band interpolation and Boltzmann transport (8 atoms, 7 bands, 287 irreducible k-points): 7 s on 4 vCPUs (AMD EPYC).", "Together these used 21 vCPU-minutes."]}}